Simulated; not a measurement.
{"series": "Selective deposition: Ru(tmm)(CO)₃ [tricarbonyl(trimethylenemethane)ruthenium] on a layer of MeSH [methanethiol] on each surface", "what_changes": "the surface", "about": "These values are gathered from the members' own records, and the series may have further members that aren't given here. A pair of members is compared in the methods that have both. The methods disagree on it if two put it in opposite orders, each by more than any stated margin, and it's otherwise too close to tell if one is within that margin. Signs are counted likewise. A percentage is null where the mean size is within the margin. Agreement between methods doesn't show that they're right.", "quantities": [{"quantity": "the whole precursor's adsorption energy on the full layer, in eV", "methods_and_checks": ["Plane-wave PAW DFT on slabs in the DFT code. Learned potentials proposed the structures, r²SCAN+rVV10 converged them, and any other method is a single point on those. Energies have no zero-point terms. Each member has the fastest of its searched reactions, by transition-state theory at 250 °C and 10 Pa, so the sort can change along the series. A product can fall back until its by-product leaves, or until a further step uses it up, which is assumed to take a second. An H atom that splits off an arriving molecule on a metal is assumed not to return. The layer is one packing in a small periodic cell, on an ideal slab, and a missing molecule repeats in every cell. A real layer has a range of gaps, and boundaries and dirt, and can spread aside to make room. A co-reactant can also change it, as by hydrolysing a silane's remaining ligands. So these numbers don't say whether a real film grows. No barrier in a layer has been checked against a measurement. Forty cases on layers were searched again, from another seed and with twice the effort. In r²SCAN+rVV10, 76 bound states moved by 0.06 eV on average (5% of the binding), and three were lower by 0.2 to 0.9 eV. 126 reactions' tops moved by 0.15 eV (13% of their mean distance from the gas's level): 12 were lower by 0.2 to 1.3 eV, and 14 higher by 0.2 to 1.0. So the fastest rate at 250 °C moved over a hundredfold on 17 of 75 faces. Both searches share their potentials and their rules for sites, and can miss the same path. These are calculated steps on ideal slabs, and no forecast of whether or where a film grows, even where the methods agree. A rule that we built on such steps called 22 of 50 published cases of selective deposition rightly (44%), where always saying “no selectivity” gets 25."], "members": [{"member": "bare Cu(111)", "r²SCAN+rVV10": -0.5, "rev-vdW-DF2": -0.47, "optB88-vdW": -0.68}, {"member": "bare Ru(0001)", "r²SCAN+rVV10": -0.56, "rev-vdW-DF2": -0.29, "optB88-vdW": -0.4}]}, {"quantity": "the energy of the fastest reaction's top on the full layer, from the reactants, in eV", "methods_and_checks": ["Plane-wave PAW DFT on slabs in the DFT code. Learned potentials proposed the structures, r²SCAN+rVV10 converged them, and any other method is a single point on those. Energies have no zero-point terms. Each member has the fastest of its searched reactions, by transition-state theory at 250 °C and 10 Pa, so the sort can change along the series. A product can fall back until its by-product leaves, or until a further step uses it up, which is assumed to take a second. An H atom that splits off an arriving molecule on a metal is assumed not to return. The layer is one packing in a small periodic cell, on an ideal slab, and a missing molecule repeats in every cell. A real layer has a range of gaps, and boundaries and dirt, and can spread aside to make room. A co-reactant can also change it, as by hydrolysing a silane's remaining ligands. So these numbers don't say whether a real film grows. No barrier in a layer has been checked against a measurement. Forty cases on layers were searched again, from another seed and with twice the effort. In r²SCAN+rVV10, 76 bound states moved by 0.06 eV on average (5% of the binding), and three were lower by 0.2 to 0.9 eV. 126 reactions' tops moved by 0.15 eV (13% of their mean distance from the gas's level): 12 were lower by 0.2 to 1.3 eV, and 14 higher by 0.2 to 1.0. So the fastest rate at 250 °C moved over a hundredfold on 17 of 75 faces. Both searches share their potentials and their rules for sites, and can miss the same path. These are calculated steps on ideal slabs, and no forecast of whether or where a film grows, even where the methods agree. A rule that we built on such steps called 22 of 50 published cases of selective deposition rightly (44%), where always saying “no selectivity” gets 25."], "members": [{"member": "bare Cu(111)", "note": "[CH₃S]* + Ru(tmm)(CO)₃ → [CH₃S]Ru(tmm)(CO)₂* + CO, where the inhibitor's group is in square brackets.", "r²SCAN+rVV10": 1.51, "rev-vdW-DF2": 1.6, "optB88-vdW": 1.3}, {"member": "bare Ru(0001)", "note": "[CH₃S]* + Ru(tmm)(CO)₃ → [CH₃S]Ru(tmm)(CO)₂* + CO, where the inhibitor's group is in square brackets.", "r²SCAN+rVV10": 1.4, "rev-vdW-DF2": 1.72, "optB88-vdW": 1.46}]}, {"quantity": "the whole precursor's adsorption energy on the layer with one molecule missing, in eV", "methods_and_checks": ["Plane-wave PAW DFT on slabs in the DFT code. Learned potentials proposed the structures, r²SCAN+rVV10 converged them, and any other method is a single point on those. Energies have no zero-point terms. Each member has the fastest of its searched reactions, by transition-state theory at 250 °C and 10 Pa, so the sort can change along the series. A product can fall back until its by-product leaves, or until a further step uses it up, which is assumed to take a second. An H atom that splits off an arriving molecule on a metal is assumed not to return. The layer is one packing in a small periodic cell, on an ideal slab, and a missing molecule repeats in every cell. A real layer has a range of gaps, and boundaries and dirt, and can spread aside to make room. A co-reactant can also change it, as by hydrolysing a silane's remaining ligands. So these numbers don't say whether a real film grows. No barrier in a layer has been checked against a measurement. Forty cases on layers were searched again, from another seed and with twice the effort. In r²SCAN+rVV10, 76 bound states moved by 0.06 eV on average (5% of the binding), and three were lower by 0.2 to 0.9 eV. 126 reactions' tops moved by 0.15 eV (13% of their mean distance from the gas's level): 12 were lower by 0.2 to 1.3 eV, and 14 higher by 0.2 to 1.0. So the fastest rate at 250 °C moved over a hundredfold on 17 of 75 faces. Both searches share their potentials and their rules for sites, and can miss the same path. These are calculated steps on ideal slabs, and no forecast of whether or where a film grows, even where the methods agree. A rule that we built on such steps called 22 of 50 published cases of selective deposition rightly (44%), where always saying “no selectivity” gets 25."], "members": [{"member": "bare Cu(111)", "r²SCAN+rVV10": -0.82, "rev-vdW-DF2": -0.71, "optB88-vdW": -0.93}, {"member": "bare Ru(0001)", "r²SCAN+rVV10": -0.62, "rev-vdW-DF2": -0.49, "optB88-vdW": -0.68}]}, {"quantity": "the energy of the fastest reaction's top on the layer with one molecule missing, from the reactants, in eV", "methods_and_checks": ["Plane-wave PAW DFT on slabs in the DFT code. Learned potentials proposed the structures, r²SCAN+rVV10 converged them, and any other method is a single point on those. Energies have no zero-point terms. Each member has the fastest of its searched reactions, by transition-state theory at 250 °C and 10 Pa, so the sort can change along the series. A product can fall back until its by-product leaves, or until a further step uses it up, which is assumed to take a second. An H atom that splits off an arriving molecule on a metal is assumed not to return. The layer is one packing in a small periodic cell, on an ideal slab, and a missing molecule repeats in every cell. A real layer has a range of gaps, and boundaries and dirt, and can spread aside to make room. A co-reactant can also change it, as by hydrolysing a silane's remaining ligands. So these numbers don't say whether a real film grows. No barrier in a layer has been checked against a measurement. Forty cases on layers were searched again, from another seed and with twice the effort. In r²SCAN+rVV10, 76 bound states moved by 0.06 eV on average (5% of the binding), and three were lower by 0.2 to 0.9 eV. 126 reactions' tops moved by 0.15 eV (13% of their mean distance from the gas's level): 12 were lower by 0.2 to 1.3 eV, and 14 higher by 0.2 to 1.0. So the fastest rate at 250 °C moved over a hundredfold on 17 of 75 faces. Both searches share their potentials and their rules for sites, and can miss the same path. These are calculated steps on ideal slabs, and no forecast of whether or where a film grows, even where the methods agree. A rule that we built on such steps called 22 of 50 published cases of selective deposition rightly (44%), where always saying “no selectivity” gets 25."], "members": [{"member": "bare Cu(111)", "note": "[CH₃S]* + Ru(tmm)(CO)₃ → [CH₃S]Ru(tmm)(CO)₂* + CO, where the inhibitor's group is in square brackets.", "r²SCAN+rVV10": 0.83, "rev-vdW-DF2": 1.13, "optB88-vdW": 0.92}, {"member": "bare Ru(0001)", "note": "Ru(tmm)(CO)₃ → C₇H₅O₃Ru* + H*, by C–H scission, where the product has changes beyond this equation (1 more C–H bond parted). Somewhere on its path inhibitors have moved across the face, with no barrier calculated for that. Somewhere on its path other bonds changed too, or an inhibitor was pushed up.", "r²SCAN+rVV10": 0.11, "rev-vdW-DF2": 0.38, "optB88-vdW": 0.41}]}]}